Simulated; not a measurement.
{"formula": "Y3Pt2", "space_group": "R-3", "property": "plasma frequency and Fermi velocity", "method": {"name": "r²SCAN", "program": "The DFT code and BoltzTraP2 26.3.1", "known_error": "In our tests on 28 metals, its plasma frequencies missed the measured ones by 13% in the median and were mostly too high, most of all in the magnets Fe and FeSn, at 1.7 and 2.6 times the measured."}, "notes": ["BoltzTraP2 interpolated the bands from 2314 irreducible k-points. The sums over the Fermi surface are at 300 K, without spin–orbit coupling. The plasma frequency is Drude's, unscreened. All electrons are taken to have one mean free path λ, which isn't calculated. Correlations that make electrons heavier are left out."], "values": {"plasma_frequency_eV": 1.82, "rms_fermi_velocity_1e5_m_per_s": 1.67, "resistivity_times_mean_free_path_1e-16_ohm_m2": 27.3, "lowest_plasma_frequency_eV": 1.71, "highest_plasma_frequency_eV": 2.03, "resistivity_times_mean_free_path_along_best_axis_1e-16_ohm_m2": 23.4, "resistivity_times_mean_free_path_along_worst_axis_1e-16_ohm_m2": 29.9}, "structure": {"cell": {"a": 8.695, "c": 16.728}, "sites": [["Y", "3a", 0, 0, 0], ["Y", "6c", 0, 0, 0.1985], ["Y", "18f", 0.0085, 0.259, 0.5924], ["Pt", "18f", 0.0165, 0.6177, 0.5707]], "relaxed_in": "r²SCAN", "starting_structure": "a guess, made by putting other elements into another crystal's structure, and relaxing or resizing it with learned potentials"}, "ground_state": {"method": "r²SCAN", "program": "dft", "energy_above_hull_meV_per_atom": 11, "magnetic_order": "none"}, "notes_on_the_results": {"notes": ["The plasma frequency is 1.71 eV in the ab plane and 2.03 along c, with a root mean square of 1.82. On their own k-mesh, these sums have 1.11 states per eV and atom at the Fermi level.", "The resistivity times λ is 29.9 × 10⁻¹⁶ Ω m² in the ab plane and 23.4 along c, with a harmonic mean of 27.3."]}, "run_times": {"this_property": ["r²SCAN single point with band energies, 11 runs (15 atoms, 162 k-points): from 21 s (bands at 112 k-points) to 1.8 min (bands at 795 k-points) on 16 vCPUs (Intel Xeon), summing to 11 min.", "BoltzTraP2, band interpolation and Boltzmann transport, 5 runs (15 atoms, 9 bands): from 1 s (40 irreducible k-points) to 20 s (2,314 irreducible k-points) on 4 vCPUs (AMD EPYC), summing to 27 s.", "Together these used 3.0 vCPU-hours."]}}